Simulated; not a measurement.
{"series": "Pt clusters on TiN(111), with a full layer of O in the places of the next N", "what_changes": "the number of atoms", "about": "These values are gathered from the members' own records, and the series may have further members that aren't given here. A pair of members is compared in the methods that have both. The methods disagree on it if two put it in opposite orders, each by more than any stated margin, and it's otherwise too close to tell if one is within that margin. Signs are counted likewise. A percentage is null where the mean size is within the margin. Agreement between methods doesn't show that they're right.", "quantities": [{"quantity": "heaped less flat, for the whole cluster (positive if flat is lower), in eV", "methods_and_checks": ["Slab DFT in our DFT code, on the lowest flat and heaped clusters that a search with learned potentials and DFT found. Each semilocal method relaxed those, and any hybrid's or VASP's values are single points. A positive binding is a gain. One that breaks or much stretches a bond of the slab counts as reacted, and is used only where no other was found, or where most clusters react. A cluster is heaped if an atom sits on top of others, or stands over 1.2 Å above one and clearly further from the slab, so an upright one counts. Any other is called flat, and can be tilted, puckered or even three-dimensional. Either may be a saddle. This method missed our own marks against measurements. In r²SCAN+rVV10, dimers' binding on metals had a median error of 47% (0.09 eV; always guessing the measured median gives 34%), too strong in 6 of 14, with the right sign in 10 of 11 changes over 0.1 eV. Lone atoms' binding, nearly all on metals, had a median error of 26% (0.53 eV; always guessing the measured median gives 15%), too strong in 21 of 26, with the right sign in 48 of 62 changes over 0.1 eV. Whether the flat cluster of six is the lower gave the observed wetting in 50 of 59 pairs, and wrongly said 'wets' in 9 and 'does not wet' in 0, while guessing that metals alone are wetted gets 50. No nitride, silica or passivated face was among these. The search can miss a form's lowest cluster, and the slab, its mesh or a sheet's cell can be too small. A search of twice the effort from another seed, on 25 random pairs whose surface mostly stays intact, ended over 0.1 eV lower for 8 of 129 structures and as much higher for 1 (by at most 1.2 eV, or 11% of that one's binding against free atoms). It found 6 forms that the first hadn't, and missed 3. With a denser mesh (and a metal one layer thicker) or a wider sheet, the binding per atom of 12 clusters of four against free atoms moved by at most 0.09 eV (2%). Heaped less flat moved by at most 0.11 eV (10% of its mean size), but for one case whose new search missed the lowest heap, by 2.0 eV."], "members": [{"member": "2 atoms", "note": "A reacted structure lies 2.3 eV lower in r²SCAN+rVV10. Its own record lists doubts.", "r²SCAN+rVV10": 0.08, "RPBE": -0.39, "PBEsol": 0.12}, {"member": "5 atoms", "note": "Its flat form's atoms differ in height by 1.1 Å, so that form isn't a level layer. A reacted structure lies 1.0 eV lower in r²SCAN+rVV10. Its own record lists doubts.", "r²SCAN+rVV10": -1.57}]}, {"quantity": "binding of the last atom, against a lone adatom, in eV", "methods_and_checks": ["Slab DFT in our DFT code, on the lowest flat and heaped clusters that a search with learned potentials and DFT found. Each semilocal method relaxed those, and any hybrid's or VASP's values are single points. A positive binding is a gain. One that breaks or much stretches a bond of the slab counts as reacted, and is used only where no other was found, or where most clusters react. A cluster is heaped if an atom sits on top of others, or stands over 1.2 Å above one and clearly further from the slab, so an upright one counts. Any other is called flat, and can be tilted, puckered or even three-dimensional. Either may be a saddle. This method missed our own marks against measurements. In r²SCAN+rVV10, dimers' binding on metals had a median error of 47% (0.09 eV; always guessing the measured median gives 34%), too strong in 6 of 14, with the right sign in 10 of 11 changes over 0.1 eV. Lone atoms' binding, nearly all on metals, had a median error of 26% (0.53 eV; always guessing the measured median gives 15%), too strong in 21 of 26, with the right sign in 48 of 62 changes over 0.1 eV. Whether the flat cluster of six is the lower gave the observed wetting in 50 of 59 pairs, and wrongly said 'wets' in 9 and 'does not wet' in 0, while guessing that metals alone are wetted gets 50. No nitride, silica or passivated face was among these. The search can miss a form's lowest cluster, and the slab, its mesh or a sheet's cell can be too small. A search of twice the effort from another seed, on 25 random pairs whose surface mostly stays intact, ended over 0.1 eV lower for 8 of 129 structures and as much higher for 1 (by at most 1.2 eV, or 11% of that one's binding against free atoms). It found 6 forms that the first hadn't, and missed 3. With a denser mesh (and a metal one layer thicker) or a wider sheet, the binding per atom of 12 clusters of four against free atoms moved by at most 0.09 eV (2%). Heaped less flat moved by at most 0.11 eV (10% of its mean size), but for one case whose new search missed the lowest heap, by 2.0 eV."], "members": [{"member": "2 atoms", "note": "A reacted structure lies 2.3 eV lower in r²SCAN+rVV10. Its own record lists doubts.", "r²SCAN+rVV10": 1.63, "PBEsol": 1.71}, {"member": "3 atoms", "note": "A reacted structure lies 1.2 eV lower in r²SCAN+rVV10. Its own record lists doubts.", "r²SCAN+rVV10": 3.14, "PBEsol": 3.16}, {"member": "4 atoms", "note": "A reacted structure lies 0.7 eV lower in r²SCAN+rVV10. Its own record lists doubts.", "r²SCAN+rVV10": 2.78, "PBEsol": 2.53}, {"member": "5 atoms", "note": "Its flat form's atoms differ in height by 1.1 Å, so that form isn't a level layer. A reacted structure lies 1.0 eV lower in r²SCAN+rVV10. Its own record lists doubts.", "r²SCAN+rVV10": 2.14, "PBEsol": 2.52}, {"member": "6 atoms", "note": "A reacted structure lies 1.8 eV lower in r²SCAN+rVV10. Its own record lists doubts.", "r²SCAN+rVV10": 3.05, "PBEsol": 3.09}], "agreement": {"margin": 0.05, "PBEsol against r²SCAN+rVV10": {"on_each_member's_sign": {"agree": 5, "disagree": 0}, "on_each_pair's_order": {"agree": 9, "disagree": 0, "too_close_to_tell": 1}, "mean_difference": 0.054, "mean_absolute_difference_as_percent_of_the_mean_size": 6.0, "mean_absolute_difference_in_changes_between_members_as_percent_of_their_mean_size": 33.6}}}, {"quantity": "energy per atom over the bulk metal, in eV", "methods_and_checks": ["Slab DFT in our DFT code, on the lowest flat and heaped clusters that a search with learned potentials and DFT found. Each semilocal method relaxed those, and any hybrid's or VASP's values are single points. A positive binding is a gain. One that breaks or much stretches a bond of the slab counts as reacted, and is used only where no other was found, or where most clusters react. A cluster is heaped if an atom sits on top of others, or stands over 1.2 Å above one and clearly further from the slab, so an upright one counts. Any other is called flat, and can be tilted, puckered or even three-dimensional. Either may be a saddle. This method missed our own marks against measurements. In r²SCAN+rVV10, dimers' binding on metals had a median error of 47% (0.09 eV; always guessing the measured median gives 34%), too strong in 6 of 14, with the right sign in 10 of 11 changes over 0.1 eV. Lone atoms' binding, nearly all on metals, had a median error of 26% (0.53 eV; always guessing the measured median gives 15%), too strong in 21 of 26, with the right sign in 48 of 62 changes over 0.1 eV. Whether the flat cluster of six is the lower gave the observed wetting in 50 of 59 pairs, and wrongly said 'wets' in 9 and 'does not wet' in 0, while guessing that metals alone are wetted gets 50. No nitride, silica or passivated face was among these. The search can miss a form's lowest cluster, and the slab, its mesh or a sheet's cell can be too small. A search of twice the effort from another seed, on 25 random pairs whose surface mostly stays intact, ended over 0.1 eV lower for 8 of 129 structures and as much higher for 1 (by at most 1.2 eV, or 11% of that one's binding against free atoms). It found 6 forms that the first hadn't, and missed 3. With a denser mesh (and a metal one layer thicker) or a wider sheet, the binding per atom of 12 clusters of four against free atoms moved by at most 0.09 eV (2%). Heaped less flat moved by at most 0.11 eV (10% of its mean size), but for one case whose new search missed the lowest heap, by 2.0 eV."], "members": [{"member": "2 atoms", "note": "A reacted structure lies 2.3 eV lower in r²SCAN+rVV10. Its own record lists doubts.", "r²SCAN+rVV10": 3.5, "RPBE": 2.96, "PBEsol": 3.53}, {"member": "3 atoms", "note": "A reacted structure lies 1.2 eV lower in r²SCAN+rVV10. Its own record lists doubts.", "r²SCAN+rVV10": 2.73, "RPBE": 2.23, "PBEsol": 2.76}, {"member": "4 atoms", "note": "A reacted structure lies 0.7 eV lower in r²SCAN+rVV10. Its own record lists doubts.", "r²SCAN+rVV10": 2.43, "RPBE": 2.01, "PBEsol": 2.53}, {"member": "5 atoms", "note": "Its flat form's atoms differ in height by 1.1 Å, so that form isn't a level layer. A reacted structure lies 1.0 eV lower in r²SCAN+rVV10. Its own record lists doubts.", "r²SCAN+rVV10": 2.38, "RPBE": 1.9, "PBEsol": 2.4}, {"member": "6 atoms", "note": "A reacted structure lies 1.8 eV lower in r²SCAN+rVV10. Its own record lists doubts.", "r²SCAN+rVV10": 2.19, "RPBE": 1.69, "PBEsol": 2.22}], "agreement": {"margin": 0.04, "all methods": {"on_each_member's_sign": {"agree": 5, "disagree": 0}, "on_each_pair's_order": {"agree": 10, "disagree": 0}}, "RPBE against r²SCAN+rVV10": {"on_each_member's_sign": {"agree": 5, "disagree": 0}, "on_each_pair's_order": {"agree": 10, "disagree": 0}, "mean_difference": -0.488, "mean_absolute_difference_as_percent_of_the_mean_size": 18.4, "mean_absolute_difference_in_changes_between_members_as_percent_of_their_mean_size": 8.8}, "PBEsol against r²SCAN+rVV10": {"on_each_member's_sign": {"agree": 5, "disagree": 0}, "on_each_pair's_order": {"agree": 10, "disagree": 0}, "mean_difference": 0.042, "mean_absolute_difference_as_percent_of_the_mean_size": 1.6, "mean_absolute_difference_in_changes_between_members_as_percent_of_their_mean_size": 5.4}}}]}